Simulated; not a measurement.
{"series": "Thermal ALD on tetragonal WSi₂(112) from W(CH3)6", "what_changes": "the co-reactant", "about": "These values are gathered from the members' own records, and the series may have further members that aren't given here. A pair of members is compared in the methods that have both. The methods disagree on it if two put it in opposite orders, each by more than any stated margin, and it's otherwise too close to tell if one is within that margin. Signs are counted likewise. A percentage is null where the mean size is within the margin. Agreement between methods doesn't show that they're right.", "quantities": [{"quantity": "the width of the film's window of self-limited growth up to 400 °C, in K (25 for each temperature in it)", "methods_and_checks": ["Our own mean-field simulations of thermal ALD on one face of the film, every 25 °C from 50 to 650 °C, with rate constants from plane-wave DFT: rev-vdW-DF2's structures and vibrations, and each functional's single points. Doses are 10 Pa of the precursor for 2 s and 100 Pa of each co-reactant for 10 s. optB88-vdW is close kin to rev-vdW-DF2, and RPBE has no dispersion, which can give a molecule a false barrier to landing. The model has only the film's own surface and buries free carbon only where a quantity says so, so it can miss the decomposition that ends a real window. It assumes that by-products never return, so that an uphill cycle can run, that a dose of Si or B limits itself, and that just one layer of a compound film can react in a cycle, and mixes freely. It also assumes that H and a co-reactant's own species don't crowd the precursor's, though in DFT's layers they do. Many windows rest on that, so a note gives rev-vdW-DF2's value with shared crowding where it differs. Each cycle has its own list of steps, whose choice can change a carbon-bearing precursor's growth hundreds of times, and decide whether there is any. A full layer can jam, since a step's products need their whole size in it, which can give a false lack of growth. Growth can be very sensitive to those sizes: making one residue 7% smaller cut one cycle's a hundredfold, and giving fragments that differ only in H their own sizes, in place of one, moved some onsets by over 200 K, in several functionals alike. Growth counts as the film's where it's near its composition, the precursor doesn't go on depositing with its residues, and no one foreign solid stays favoured, with over one atom a nm² of its foreign elements on the face, through all the doses (in unlimited growth, the precursor's) of the last cycle, or of most of the last ones where they swing. One usually is after some dose, so a real film may be impure. Growth doesn't count as self-limited where a longer dose of the precursor, or of a co-reactant with Al or Zn, was found to raise the deposit steeply, to several layers. All four functionals put every checked deposition from a halide, a carbonyl or RuO4 too far uphill, by about half of its enthalpy's mean size, so a lack of growth, or etching, may be false even where they agree. This model missed our pass mark against published processes (70% of each outcome right, and temperatures within 50 K, better than guessing their median and 75% in order). So did an earlier version, whose cases guided its changes. It ran at its own doses, on flat faces, and is fitted to no case, but wasn't built blind to any. Growth counted, self-limited or not, at any temperature that the paper tried, unless one foreign solid stayed favoured. The figures are rev-vdW-DF2's. Its new cases are too few for a pass. Of 6 processes that grew the metal, it grew it in 3, but all of those are just old cases with one more dose. In 6 that grew an oxide or a nitride, it grew no metal, but nothing else either. For 7 precursors, its temperatures of decomposition were a mean 219 K from the published ones (42% of the absolute temperature; +162 K with its sign), or 120 K (23%; +40 K) if their carbon can become graphite, against 85 K for guessing their median. Many of the published ones are only upper bounds, and one is disputed. On the old cases, which are no test of the changes, it grew the metal in 19 of the 24 that did (RPBE in 4, and rev-vdW-DF2 in 2 if every adsorbate crowds every other), and wrongly in 3 of the 11 that didn't. It was off by 78 K (16%; +58 K) in 18 lowest reported temperatures of growth, against 47 K for guessing, and by 267 K (50%; +255 K) in 8 of decomposition, or 126 K (24%; +37 K) with graphite, against 86 K. Temperatures outside 50 to 650 °C count as those ends, and without graphite 9 of the 15 precursors didn't decompose below 650 °C. Most of the processes that grew the metal burn the ligands of Ru, Rh or Ir, and none confirms the model's growth from a chloride, or of a silicide or an aluminide. The model also missed our pass mark on published processes for Co, Cu, Ni, Pt, W and four nitrides, with no silicide or aluminide among them. They were listed beforehand, but the model was then changed after runs on closely related cycles, and a few weren't calculated. In rev-vdW-DF2 it grew the metal in 13 of 15 that did (7 if every adsorbate crowds every other, and 4 in RPBE), though two of those were only a Cu precursor's own decomposition. The count stayed at 13 until more of nitrogen's steps were added, which made it 14, but that came after these results had been seen, so the gain is no test. It grew the metal in just 2 of 12 more that had been set aside as poorer tests. It grew a conducting nitride in 2 of 10 that did, and only from 450 °C. Of 28 that gave an oxide, another nitride or nothing, it wrongly grew the conductor in 11 (4 with that crowding), and nothing in 14. With O₂ or O₃ as the only co-reactant, all 12 processes of Co, Cu, Ni and W really gave oxides, but it gave the metal in 7. It was off by a mean 122 K (23% of the absolute temperature; +89 K with its sign) in 11 lowest reported temperatures of growth, most of all on the nitrides, against 79 K for guessing their median. In 11 temperatures of decomposition, many only bounds and none on Cu or Ni, it was off by 264 K (51%; +264 K), or 135 K (26%; +84 K) with graphite, against 66 K. Those figures count as 650 °C the 2 that didn't grow below that, and the 7 that didn't decompose (1 with graphite)."], "members": [{"member": "Si2H6", "note": "Any metal from the precursor by itself grows at this compound face's rates, though it would soon cover the face, so such growth may be false. The precursor's carbon has no sink in the model's main runs, so any that stays shuts the face, and limits the growth by assumption. A lack of deposition by the precursor alone, or a window's upper end, is therefore no sign that it's stable. In the other limit, if its carbon can also become graphite with no barrier, which may be too easy, the precursor alone first goes on depositing at 275 °C in rev-vdW-DF2. Only bare C atoms and chains become graphite, so any other fragments can jam the face, and delay that by over 100 K. Near or below the simulated amounts of CHC* and Si*, DFT's layers rebuild the face or react, so their saturation is unsure, and a real face may go on reacting.", "rev-vdW-DF2": 0.0, "r²SCAN+rVV10": 0.0, "optB88-vdW": 0.0, "RPBE": 0.0}, {"member": "Si3H8", "note": "Any metal from the precursor by itself grows at this compound face's rates, though it would soon cover the face, so such growth may be false. The precursor's carbon has no sink in the model's main runs, so any that stays shuts the face, and limits the growth by assumption. A lack of deposition by the precursor alone, or a window's upper end, is therefore no sign that it's stable. In the other limit, if its carbon can also become graphite with no barrier, which may be too easy, the precursor alone first goes on depositing at 275 °C in rev-vdW-DF2. Only bare C atoms and chains become graphite, so any other fragments can jam the face, and delay that by over 100 K. Near or below the simulated amounts of CHC* and Si*, DFT's layers rebuild the face or react, so their saturation is unsure, and a real face may go on reacting.", "rev-vdW-DF2": 0.0, "r²SCAN+rVV10": 0.0, "optB88-vdW": 0.0, "RPBE": 0.0}, {"member": "SiCl4 and then H2", "note": "Any metal from the precursor by itself grows at this compound face's rates, though it would soon cover the face, so such growth may be false. The precursor's carbon has no sink in the model's main runs, so any that stays shuts the face, and limits the growth by assumption. A lack of deposition by the precursor alone, or a window's upper end, is therefore no sign that it's stable. In the other limit, if its carbon can also become graphite with no barrier, which may be too easy, the precursor alone first goes on depositing at 275 °C in rev-vdW-DF2. Only bare C atoms and chains become graphite, so any other fragments can jam the face, and delay that by over 100 K. Near or below the simulated amounts of CHC*, DFT's layers rebuild the face or react, so their saturation is unsure, and a real face may go on reacting.", "rev-vdW-DF2": 0.0, "r²SCAN+rVV10": 0.0, "optB88-vdW": 0.0, "RPBE": 0.0}, {"member": "SiH2Cl2", "note": "Any metal from the precursor by itself grows at this compound face's rates, though it would soon cover the face, so such growth may be false. The precursor's carbon has no sink in the model's main runs, so any that stays shuts the face, and limits the growth by assumption. A lack of deposition by the precursor alone, or a window's upper end, is therefore no sign that it's stable. In the other limit, if its carbon can also become graphite with no barrier, which may be too easy, the precursor alone first goes on depositing at 275 °C in rev-vdW-DF2. Only bare C atoms and chains become graphite, so any other fragments can jam the face, and delay that by over 100 K. Near or below the simulated amounts of CHC*, DFT's layers rebuild the face or react, so their saturation is unsure, and a real face may go on reacting.", "rev-vdW-DF2": 0.0, "r²SCAN+rVV10": 0.0, "optB88-vdW": 0.0, "RPBE": 0.0}, {"member": "SiH2I2", "note": "Any metal from the precursor by itself grows at this compound face's rates, though it would soon cover the face, so such growth may be false. The precursor's carbon has no sink in the model's main runs, so any that stays shuts the face, and limits the growth by assumption. A lack of deposition by the precursor alone, or a window's upper end, is therefore no sign that it's stable. In the other limit, if its carbon can also become graphite with no barrier, which may be too easy, the precursor alone first goes on depositing at 275 °C in rev-vdW-DF2. Only bare C atoms and chains become graphite, so any other fragments can jam the face, and delay that by over 100 K. Near or below the simulated amounts of CHC* and I*, DFT's layers rebuild the face or react, so their saturation is unsure, and a real face may go on reacting.", "rev-vdW-DF2": 0.0, "r²SCAN+rVV10": 0.0, "optB88-vdW": 0.0, "RPBE": 0.0}, {"member": "SiH3CH3", "note": "Any metal from the precursor by itself grows at this compound face's rates, though it would soon cover the face, so such growth may be false. The precursor's carbon has no sink in the model's main runs, so any that stays shuts the face, and limits the growth by assumption. A lack of deposition by the precursor alone, or a window's upper end, is therefore no sign that it's stable. In the other limit, if its carbon can also become graphite with no barrier, which may be too easy, the precursor alone first goes on depositing at 275 °C in rev-vdW-DF2. Only bare C atoms and chains become graphite, so any other fragments can jam the face, and delay that by over 100 K. Near or below the simulated amounts of CHC* and Si*, DFT's layers rebuild the face or react, so their saturation is unsure, and a real face may go on reacting.", "rev-vdW-DF2": 0.0, "r²SCAN+rVV10": 0.0, "optB88-vdW": 0.0, "RPBE": 0.0}, {"member": "SiH3Cl", "note": "Any metal from the precursor by itself grows at this compound face's rates, though it would soon cover the face, so such growth may be false. The precursor's carbon has no sink in the model's main runs, so any that stays shuts the face, and limits the growth by assumption. A lack of deposition by the precursor alone, or a window's upper end, is therefore no sign that it's stable. In the other limit, if its carbon can also become graphite with no barrier, which may be too easy, the precursor alone first goes on depositing at 275 °C in rev-vdW-DF2. Only bare C atoms and chains become graphite, so any other fragments can jam the face, and delay that by over 100 K. Near or below the simulated amounts of CHC* and Si*, DFT's layers rebuild the face or react, so their saturation is unsure, and a real face may go on reacting.", "rev-vdW-DF2": 0.0, "r²SCAN+rVV10": 0.0, "optB88-vdW": 0.0, "RPBE": 0.0}, {"member": "SiH3N(CH3)2", "note": "Any metal from the precursor by itself grows at this compound face's rates, though it would soon cover the face, so such growth may be false. The precursor's carbon has no sink in the model's main runs, so any that stays shuts the face, and limits the growth by assumption. A lack of deposition by the precursor alone, or a window's upper end, is therefore no sign that it's stable. In the other limit, if its carbon can also become graphite with no barrier, which may be too easy, the precursor alone first goes on depositing at 275 °C in rev-vdW-DF2. Only bare C atoms and chains become graphite, so any other fragments can jam the face, and delay that by over 100 K. Near or below the simulated amounts of CHC* and Si*, DFT's layers rebuild the face or react, so their saturation is unsure, and a real face may go on reacting.", "rev-vdW-DF2": 0.0, "r²SCAN+rVV10": 0.0, "optB88-vdW": 0.0, "RPBE": 0.0}, {"member": "SiH4", "note": "Any metal from the precursor by itself grows at this compound face's rates, though it would soon cover the face, so such growth may be false. The precursor's carbon has no sink in the model's main runs, so any that stays shuts the face, and limits the growth by assumption. A lack of deposition by the precursor alone, or a window's upper end, is therefore no sign that it's stable. In the other limit, if its carbon can also become graphite with no barrier, which may be too easy, the precursor alone first goes on depositing at 275 °C in rev-vdW-DF2. Only bare C atoms and chains become graphite, so any other fragments can jam the face, and delay that by over 100 K. Near or below the simulated amounts of CHC* and Si*, DFT's layers rebuild the face or react, so their saturation is unsure, and a real face may go on reacting.", "rev-vdW-DF2": 0.0, "r²SCAN+rVV10": 0.0, "optB88-vdW": 0.0, "RPBE": 0.0}, {"member": "SiH4 and then H2", "note": "Any metal from the precursor by itself grows at this compound face's rates, though it would soon cover the face, so such growth may be false. The precursor's carbon has no sink in the model's main runs, so any that stays shuts the face, and limits the growth by assumption. A lack of deposition by the precursor alone, or a window's upper end, is therefore no sign that it's stable. In the other limit, if its carbon can also become graphite with no barrier, which may be too easy, the precursor alone first goes on depositing at 275 °C in rev-vdW-DF2. Only bare C atoms and chains become graphite, so any other fragments can jam the face, and delay that by over 100 K. Near or below the simulated amounts of CHC* and Si*, DFT's layers rebuild the face or react, so their saturation is unsure, and a real face may go on reacting.", "rev-vdW-DF2": 0.0, "r²SCAN+rVV10": 0.0, "optB88-vdW": 0.0, "RPBE": 0.0}, {"member": "SiHCl3 and then H2", "note": "Any metal from the precursor by itself grows at this compound face's rates, though it would soon cover the face, so such growth may be false. The precursor's carbon has no sink in the model's main runs, so any that stays shuts the face, and limits the growth by assumption. A lack of deposition by the precursor alone, or a window's upper end, is therefore no sign that it's stable. In the other limit, if its carbon can also become graphite with no barrier, which may be too easy, the precursor alone first goes on depositing at 275 °C in rev-vdW-DF2. Only bare C atoms and chains become graphite, so any other fragments can jam the face, and delay that by over 100 K. Near or below the simulated amounts of CHC*, DFT's layers rebuild the face or react, so their saturation is unsure, and a real face may go on reacting.", "rev-vdW-DF2": 0.0, "r²SCAN+rVV10": 0.0, "optB88-vdW": 0.0, "RPBE": 0.0}], "agreement": {"margin": 25.0, "all methods but RPBE": {"on_each_member's_sign": {"agree": 0, "disagree": 0, "too_close_to_tell": 11}, "on_each_pair's_order": {"agree": 0, "disagree": 0, "too_close_to_tell": 55}}, "all methods": {"on_each_member's_sign": {"agree": 0, "disagree": 0, "too_close_to_tell": 11}, "on_each_pair's_order": {"agree": 0, "disagree": 0, "too_close_to_tell": 55}}, "r²SCAN+rVV10 against rev-vdW-DF2": {"on_each_member's_sign": {"agree": 0, "disagree": 0, "too_close_to_tell": 11}, "on_each_pair's_order": {"agree": 0, "disagree": 0, "too_close_to_tell": 55}, "mean_difference": 0.0, "mean_absolute_difference_as_percent_of_the_mean_size": null, "mean_absolute_difference_in_changes_between_members_as_percent_of_their_mean_size": null}, "optB88-vdW against rev-vdW-DF2": {"on_each_member's_sign": {"agree": 0, "disagree": 0, "too_close_to_tell": 11}, "on_each_pair's_order": {"agree": 0, "disagree": 0, "too_close_to_tell": 55}, "mean_difference": 0.0, "mean_absolute_difference_as_percent_of_the_mean_size": null, "mean_absolute_difference_in_changes_between_members_as_percent_of_their_mean_size": null}, "RPBE against rev-vdW-DF2": {"on_each_member's_sign": {"agree": 0, "disagree": 0, "too_close_to_tell": 11}, "on_each_pair's_order": {"agree": 0, "disagree": 0, "too_close_to_tell": 55}, "mean_difference": 0.0, "mean_absolute_difference_as_percent_of_the_mean_size": null, "mean_absolute_difference_in_changes_between_members_as_percent_of_their_mean_size": null}}}]}